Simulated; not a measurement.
{"formula": "SrY2Ni9", "space_group": "R-3m", "property": "magnetic ground state among collinear orders", "method": {"name": "r²SCAN", "program": "dft", "known_error": "On metals of V to Ni other than oxides and halides in our tests, it told rightly whether a magnet has a net moment or is an antiferromagnet in 82 of 96, made strong magnets' net moments 14% too large on average, and gave moments to 13 of 22 that have no magnetic order. Its competing phases and elements may have used any of our builds. Put on one zero, their energies agreed within 0.13 meV per atom in nine of ten, but about one magnetic run in fifty ended in another state."}, "notes": ["The moments are spins alone, and a site's is that within a sphere whose radius is about 0.4 of its atom's shortest bond.", "A label such as Ni1 counts that element's sites, in the structure's order.", "Moments that are too large can reverse the polarisation's sign, as they do in iron.", "In our tests r²SCAN made most magnetic metals' net moments too large, a few by over half. A weak moment can be several times too large, and even a large one may not be real."], "caution": "Some of these results are doubtful; see the notes after them.", "values": {"magnetic_order": "ferromagnetic", "kind_of_order_is_decided_in_this_method": true, "net_moment_μB_per_formula_unit": 2.22, "magnetisation_T": 0.15, "site_moments_μB": {"Sr": -0.03, "Y": -0.07, "Ni1": 0.17, "Ni2": 0.46, "Ni3": 0.32}, "spin_polarisation_at_fermi_level_percent": -33, "list_of_orders": [{"order": "parallel spins", "energy_meV_per_magnetic_atom": 0}, {"order": "spins opposed in none of the Ni3–Ni3 pairs at 3.96 Å and all at 4.29 Å (0.3 μB on only 8/9 of the Ni)", "energy_meV_per_magnetic_atom": 3.9}, {"order": "spins opposed in all of the Ni3–Ni3 pairs at 3.96 Å and none at 4.29 Å (0.2 μB on only 7/9 of the Ni)", "energy_meV_per_magnetic_atom": 13.4}, {"order": "no moments", "energy_meV_per_magnetic_atom": 16.7}]}, "structure": {"cell": {"a": 5.01, "c": 24.013}, "sites": [["Sr", "3a", 0, 0, 0], ["Y", "6c", 0, 0, 0.1391], ["Ni", "3b", 0, 0, 0.5], ["Ni", "6c", 0, 0, 0.3325], ["Ni", "18h", 0.1662, 0.8338, 0.2508]], "relaxed_in": "r²SCAN", "starting_structure": "a guess, made by putting other elements into a known structure and scaling its cell"}, "ground_state": {"method": "r²SCAN", "program": "dft", "energy_above_hull_meV_per_atom": 74}, "notes_on_the_results": {"notes": ["By their coarse meshes of k-points, the list's energies can be several meV off.", "The polarisation is averaged over about 0.1 eV, and is negative since it favours the minority spin.", "DFT often gives a metal weak moments that the real one lacks, so this one's may not be real.", "This is the lowest state found from 14 collinear starts. The list's distances and energies, per magnetic atom, are from rougher runs with fewer k-points, on the structure relaxed from parallel spins. With the two compared states relaxed and with the full k-points, the best other state lies 4.0 meV per magnetic atom higher. The atoms that count as magnetic here are 8/9 of the Ni."]}}